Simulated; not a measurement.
{"material": "amorphous As₂₁Se₇₉", "family": "chalcogenide glasses", "design": {"Ge": 0, "As": 21, "Sb": 0, "Si": 0, "Ga": 0, "chalcogens": {"Se": 100}}, "nominal_atomic_percent": {"As": 21, "Se": 79.0}, "method": "One small cell of this glass, which a learned potential quenched from the melt. r²SCAN-D3 in the DFT code relaxed the atoms without spin, in a cell whose volume the potential had set, and HSE06 was run on the result. A gap lies between a cell's highest filled and lowest empty levels at Γ. The gap without tail states leaves about four orbitals per hundred atoms out of each band. The formation energy is from the elements' crystals, with no correction. The quench is many orders of magnitude faster than any real melt's, and the glass has no hydrogen or pores, so a deposited film may be denser or lighter. This composition may crystallise or unmix when it is really melted. In tests r²SCAN-D3 lowered the potential's resting cells by 20 to 75 meV/atom, so the potential's structures are approximate.", "check_against_measurements": "None of these values has been checked against measurements.", "atoms_in_the_cell": {"As": 18, "Se": 65}, "shows_crystalline_order": false, "formation_energy_ev_per_atom": 0.026, "r2scan_gap_ev": 1.18, "r2scan_gap_without_tail_states_ev": 1.654, "hse06_gap_ev": 1.749, "hse06_gap_without_tail_states_ev": 2.235, "relaxation": {"converged": true, "steps": 21, "energy_change_ev": -3.143, "largest_force_left_ev_per_angstrom": 0.039}, "structure_from_the_learned_potential": {"cubic_cell_side_angstrom": 13.711, "positions_angstrom": {"As": [[12.916, 13.594, 9.884], [2.774, 3.218, 1.857], [2.38, 13.39, 1.281], [7.938, 7.106, 5.02], [9.735, 4.864, 6.675], [3.833, 10.615, 13.179], [6.38, 2.011, 6.006], [1.446, 10.367, 3.092], [13.086, 6.871, 1.449], [9.076, 10.983, 8.549], [9.909, 5.925, 0.932], [4.452, 4.958, 5.881], [10.13, 3.671, 11.873], [1.007, 6.2, 4.215], [3.458, 7.439, 8.171], [3.481, 4.263, 12.127], [6.981, 4.468, 12.856], [7.301, 10.203, 3.173]], "Se": [[9.199, 5.132, 4.313], [11.125, 11.788, 7.474], [6.074, 9.566, 6.476], [4.166, 8.276, 5.992], [7.351, 7.911, 0.247], [1.53, 0.503, 9.662], [4.1, 13.035, 6.989], [5.911, 0.538, 7.905], [12.414, 9.841, 7.398], [11.972, 4.712, 1.373], [6.352, 8.502, 11.898], [12.149, 5.15, 6.947], [10.283, 2.215, 3.31], [4.89, 5.032, 0.229], [12.654, 7.38, 3.784], [7.762, 13.189, 0.912], [5.836, 10.275, 8.707], [13.404, 0.849, 6.465], [1.824, 3.0, 13.357], [9.747, 10.307, 12.015], [6.594, 0.303, 4.267], [6.029, 10.807, 12.134], [0.421, 10.309, 8.959], [9.039, 12.732, 10.209], [2.753, 9.545, 11.273], [11.953, 6.098, 9.117], [0.685, 10.184, 0.788], [13.602, 12.113, 3.741], [3.75, 11.429, 8.687], [9.157, 8.781, 3.767], [12.113, 10.628, 1.124], [12.563, 0.992, 12.014], [11.143, 0.41, 2.029], [0.255, 6.917, 11.953], [5.86, 8.69, 1.856], [9.676, 0.733, 8.704], [10.314, 6.046, 12.25], [3.123, 12.862, 12.726], [9.978, 1.281, 5.456], [1.118, 2.03, 7.926], [8.598, 13.094, 5.051], [3.435, 11.654, 2.614], [9.245, 4.298, 9.707], [8.725, 11.114, 1.447], [4.128, 1.196, 1.924], [0.516, 6.14, 9.73], [9.145, 7.162, 7.107], [9.921, 9.188, 9.954], [6.013, 4.705, 7.721], [4.101, 2.586, 5.552], [1.141, 12.899, 5.602], [0.682, 2.411, 2.841], [4.679, 2.343, 11.179], [1.69, 6.256, 1.908], [8.329, 4.086, 1.108], [8.018, 2.36, 9.149], [5.54, 6.541, 9.095], [0.159, 3.888, 4.581], [6.485, 2.1, 12.633], [11.198, 8.998, 13.36], [12.424, 3.182, 11.178], [2.541, 5.412, 7.284], [9.73, 0.534, 0.148], [2.471, 7.503, 12.429], [13.215, 11.39, 10.84]]}}, "structure_relaxed_by_dft": {"cubic_cell_side_angstrom": 13.711, "positions_angstrom": {"As": [[13.047, 13.63, 9.965], [2.738, 3.119, 1.922], [2.451, 13.281, 1.314], [7.95, 7.083, 5.183], [10.12, 5.283, 6.962], [3.769, 10.523, 13.098], [6.328, 2.099, 6.192], [1.203, 10.39, 3.121], [12.784, 6.781, 1.573], [9.038, 11.231, 8.648], [9.805, 5.841, 0.96], [4.465, 5.134, 5.875], [10.258, 3.448, 12.043], [1.169, 6.518, 4.163], [3.582, 7.471, 8.291], [3.293, 3.968, 12.112], [6.9, 4.399, 12.913], [7.02, 9.972, 3.134]], "Se": [[9.416, 5.225, 4.641], [10.719, 11.317, 6.857], [5.762, 9.778, 6.489], [3.829, 8.503, 6.049], [7.188, 7.673, 0.273], [1.605, 0.777, 9.685], [4.114, 12.998, 6.944], [5.733, 0.677, 8.006], [12.312, 9.676, 7.295], [11.748, 4.582, 1.636], [6.153, 8.319, 11.973], [12.565, 5.784, 6.958], [10.183, 2.027, 3.373], [4.659, 4.974, 0.061], [12.672, 7.453, 3.881], [7.457, 13.048, 1.133], [5.579, 10.206, 8.763], [13.463, 0.486, 6.49], [1.831, 2.583, 13.497], [9.395, 9.935, 12.153], [6.609, 0.575, 4.321], [5.986, 10.647, 12.104], [0.439, 10.759, 8.28], [9.878, 12.782, 10.312], [2.611, 9.62, 11.157], [12.558, 7.005, 8.931], [0.782, 10.187, 0.699], [13.519, 12.319, 3.5], [3.688, 11.762, 8.821], [8.982, 8.763, 3.776], [12.499, 11.294, 0.271], [12.517, 0.631, 12.209], [11.055, 0.602, 1.716], [0.515, 6.787, 12.131], [5.705, 8.23, 1.985], [10.079, 0.778, 8.705], [10.299, 5.85, 12.306], [3.465, 12.859, 12.83], [10.18, 0.724, 5.274], [0.969, 1.98, 7.73], [8.311, 12.946, 5.111], [3.328, 11.52, 2.743], [9.116, 4.115, 10.018], [8.387, 10.879, 1.421], [4.003, 1.095, 2.279], [13.708, 5.406, 10.345], [9.296, 7.541, 7.122], [9.6, 9.245, 9.885], [6.267, 4.849, 7.488], [4.195, 2.799, 5.334], [1.408, 13.101, 5.098], [0.559, 2.785, 2.959], [4.921, 2.527, 11.011], [1.408, 6.262, 1.785], [8.144, 4.089, 1.257], [8.225, 2.128, 9.116], [5.83, 6.815, 8.786], [0.998, 4.126, 4.808], [6.473, 2.055, 12.678], [11.24, 9.313, 13.385], [12.553, 2.92, 11.465], [2.697, 5.392, 7.51], [9.318, 0.29, 0.132], [2.802, 7.402, 11.896], [13.56, 11.336, 10.483]]}}, "run_times": ["a learned potential's quench at 0.5 K/ps in LAMMPS, 4 melts to a run, 4 runs (400 atoms): 4,523 to 4,717 s each on 4 vCPUs (AMD EPYC).", "a learned potential's quench of 6 small cells in LAMMPS (78 atoms): 304 s on 4 vCPUs (Intel Xeon).", "r²SCAN-D3 relaxation, 6 runs (77 to 83 atoms): 181 to 950 s each on 16 vCPUs (AMD EPYC, Intel Xeon).", "r²SCAN-D3 single point, 6 runs (77 to 83 atoms): 9 to 24 s each on 16 vCPUs (AMD EPYC, Intel Xeon).", "HSE06 single point, 6 runs (77 to 83 atoms): 30 to 49 s each on 16 vCPUs (AMD EPYC, Intel Xeon)."]}